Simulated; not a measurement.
{"material": "Fm-3m Co(110) on F-43m YNiSb(110)", "family": "metals on semiconductors and insulators", "design": {"substrate": "YNiSb", "film": "Co Fm-3m", "fit": 1}, "method": "One abrupt interface between two stoichiometric slabs in vacuum, at 0 K, with the film strained to the substrate. Indices are on the axes of each space group's standard setting. Each crystal was relaxed beforehand in r²SCAN+rVV10 in VASP. The learned potential PET-MAD ranked its faces and endings, and with D3 chose the arrangement, and but for magnetic metals and some other magnets set the film's thinning and inner displacements and each slab's far face, which DFT holds as they are. r²SCAN+rVV10 in our DFT code (PAW, 480 eV, dipole correction) relaxed up to 6 Å on each side of the interface, and the same atoms of each slab alone, for up to three pairs of endings. The values are those of the pair with the highest work of separation less the cost of its two cuts, which is the potential's less what the bare slabs gain in DFT. Band edges are those of the unstrained bulk crystals in HSE06, plus any spin–orbit shift from r²SCAN in VASP, lined up by the atoms' potentials in each slab's middle, and followed to the interface along any field there.", "check_against_measurements": {"summary": "The barriers were compared with published measurements on 249 pairs, whatever face was measured and with a pair's two barriers related by its measured gap, and were 0.45 eV off for electrons and 0.53 for holes (root mean square), with the largest misses on wide gaps. Their differences between two substrates under one metal beat predicting none, though for electrons only narrowly without the gaps of over 5 eV, but those between two metals on one substrate didn't: they were 0.44 eV off against 0.38, though 70% of those measured at 0.2 eV or more had the right sign. The works were compared with those of 62 pairs, mostly from liquid drops on ceramics or glass and then raised by 28% (the median by which the solid metals' calculated surface energies exceed their liquids' measured surface tensions), and were 0.76 J/m² too high on average, most of all on nitrides, SiC and diamond, and their differences were worse than predicting none (1.04 against 0.54 J/m²). The dipole is unchecked. Where two metals' barriers were calculated to differ by 0.65 eV or more, the measured difference was typically a third of that, so a ranking of metals is the calculation's, and may not hold in real contacts. The 25 electron barriers that were calculated at 0.6 eV or less, with 1.5 eV or more for holes, were 0.5 eV too low on average. About a fifth of the library was added after this comparison: most of its magnets, ordered alloys and semimetals, every crystal of over 24 atoms, and those with Pr, Nd or a noble gas. Eleven electron barriers with those metals, seven of them Cr's, were then 0.77 eV off, or 0.43 without Cr on BN, which was 2.2 eV too low. Three more were stopped unfinished.", "properties": {"electron barrier": {"bar": "missed, with an error in a change of substrate of 0.63 eV, against a bar of 0.40 and 1.31 for predicting no change", "least_change_taken_as_resolved": "0.65 eV"}, "hole barrier": {"bar": "missed, with an error in a change of substrate of 0.80 eV, against a bar of 0.40 and 1.71 for predicting no change", "least_change_taken_as_resolved": "0.8 eV"}}, "failed": {"a barrier's change between two metals on one substrate": "an error of 0.44 eV, against a bar of 0.40 and 0.38 for predicting no change", "work of separation": "an error in a change of 1.04 J/m², against a bar of 0.45 and 0.54 for predicting no change"}}, "known_limit": "Against measurements of liquid metals on crystals with a gap, this method's works of separation did worse than predicting no change. They are those of ideal, clean faces, and can be many times the measured ones, above all on diamond, SiC and nitrides. Our DFT code often warns that a k-mesh, which is shifted off Γ, lacks the crystal's symmetry. For 107 bulk crystals with that warning, the HSE06 gaps were within 0.1 eV of VASP's. Its effect on the slabs is untested.", "warnings": ["Nothing tests how far the two crystals would react in time, or whether this interface could be grown. Other faces, endings or oxygen contents can give very different values."], "substrate": {"formula": "YNiSb", "space_group": "F-43m", "lattice_lengths_A": [6.312, 6.312, 6.312], "face": "(110)", "cells_in_the_ending": 1, "outer_planes_before_relaxing": "YNiSb, YNiSb at 2.2 Å", "on_the_relaxed_bare_face": "each element's outermost atom lies at a depth of 0.0 Å for Sb, 0.1 Å for Y and 0.3 Å for Ni", "hse06_gap_eV": 0.4, "r2scan_rvv10_gap_without_spin_orbit_coupling_eV": 0.4, "spin_orbit_coupling_included": true, "bare_ionisation_energy_eV": 3.79, "bare_electron_affinity_eV": 3.39}, "film": {"formula": "Co", "space_group": "Fm-3m", "lattice_lengths_A": [3.502, 3.502, 3.502], "face": "(110)", "cells_in_the_ending": 1, "outer_planes_before_relaxing": "Co, Co at 1.2 Å, Co at 2.5 Å", "note": "The lattice lengths are the unstrained crystal's, and the bare levels the strained film's.", "bare_work_function_eV": 4.5}, "fit": "3 cells of Co(110) on 1 of YNiSb(110), with [1-1-2] along [1-10], in 28.2 Å² and 60 atoms; the film is strained by +4.0% and +4.0% in the plane and −4.5% along its normal", "values": {"electron_barrier_eV": 0.12, "hole_barrier_eV": 0.28, "work_of_separation_J_per_m2": 2.82, "shortest_distance_across_A": 2.44, "interface_dipole_eV": 0.98}, "standard_errors": {}, "definitions": {"electron_barrier_eV": "The substrate's conduction edge less the Fermi level.", "hole_barrier_eV": "The Fermi level less the substrate's valence edge.", "work_of_separation_J_per_m2": "The energy to part the interface into two relaxed slabs, with the film still strained.", "shortest_distance_across_A": "The shortest distance between an atom of the substrate and one of the film.", "interface_dipole_eV": "How far joining raises the film's levels against the substrate's, from where a common vacuum level puts them."}, "search": ["the learned potential PET-MAD, with D3's dispersion, relaxed 32 placings, and has a work of separation of 3.52 J/m² for this one", "YNiSb ends, before relaxing and in one cell of its face, in YNiSb, YNiSb at 2.2 Å", "the potential has no spin, and was given Ni in place of Co", "in the search, ferromagnetic Co kept its bulk's structure throughout"], "other_endings": [], "bonding": "shortest distance across 2.44 Å (Co–Ni, the film's atom first); contacts within 1.17 times their covalent radii and 0.7 Å of both atoms' shortest: Co–Ni 10.6 per nm² at 2.44–2.87 Å, Co–Sb 7.1 per nm² at 2.57–2.58 Å, Co–Y 17.7 per nm² at 2.95–3.02 Å", "structure": {"cell_A": [[4.463, 0.0, 0.0], [0.0, 6.312, 0.0], [0.0, 0.0, 46.08]], "symbols": "Y Ni Sb Y Ni Sb Y Ni Sb Y Ni Sb Y Ni Sb Y Ni Sb Y Ni Sb Y Ni Sb Y Ni Sb Y Ni Sb Co Co Co Co Co Co Co Co Co Co Co Co Co Co Co Co Co Co Co Co Co Co Co Co Co Co Co Co Co Co", "substrate_atoms": 30, "positions_from_the_learned_potential_A": [[2.23, 3.2, 6.75], [4.46, 1.51, 6.94], [2.23, 0.06, 6.69], [0.0, 6.31, 9.0], [2.23, 4.71, 8.99], [4.46, 3.17, 8.97], [2.23, 3.16, 11.22], [0.0, 1.58, 11.22], [2.23, 0.0, 11.22], [0.0, 0.0, 13.45], [2.23, 4.73, 13.45], [0.0, 3.16, 13.45], [2.23, 3.16, 15.69], [0.0, 1.58, 15.69], [2.23, 0.0, 15.69], [0.0, 0.0, 17.92], [2.23, 4.73, 17.92], [0.0, 3.16, 17.92], [2.23, 3.16, 20.15], [0.0, 1.58, 20.15], [2.23, 0.0, 20.15], [0.0, 6.3, 22.39], [2.24, 4.74, 22.36], [4.46, 3.15, 22.36], [2.22, 3.16, 24.55], [0.01, 1.56, 24.57], [2.24, 0.01, 24.66], [0.01, 0.13, 27.02], [2.27, 4.71, 26.92], [4.41, 3.27, 26.65], [0.01, 0.08, 39.39], [2.24, 0.08, 38.21], [0.01, 0.08, 37.03], [2.24, 0.08, 35.84], [0.01, 0.08, 34.66], [2.24, 0.08, 33.48], [0.01, 0.08, 32.29], [2.24, 0.08, 31.11], [0.01, 0.08, 29.93], [2.24, 0.08, 28.75], [1.49, 2.18, 39.39], [3.73, 2.18, 38.21], [1.49, 2.18, 37.03], [3.73, 2.18, 35.84], [1.49, 2.18, 34.66], [3.73, 2.18, 33.48], [1.49, 2.18, 32.29], [3.73, 2.18, 31.11], [1.49, 2.18, 29.93], [3.73, 2.18, 28.75], [2.98, 4.29, 39.39], [0.75, 4.29, 38.21], [2.98, 4.29, 37.03], [0.75, 4.29, 35.84], [2.98, 4.29, 34.66], [0.75, 4.29, 33.48], [2.98, 4.29, 32.29], [0.75, 4.29, 31.11], [2.98, 4.29, 29.93], [0.75, 4.29, 28.75]], "relaxed_positions_A": [[2.23, 3.2, 6.75], [4.46, 1.51, 6.94], [2.23, 0.06, 6.69], [0.0, 6.31, 9.0], [2.23, 4.71, 8.99], [4.46, 3.17, 8.97], [2.23, 3.16, 11.22], [0.0, 1.58, 11.22], [2.23, 0.0, 11.22], [0.0, 0.0, 13.45], [2.23, 4.73, 13.45], [0.0, 3.16, 13.45], [2.23, 3.16, 15.69], [0.0, 1.58, 15.69], [2.23, 0.0, 15.69], [0.0, 0.0, 17.92], [2.23, 4.73, 17.92], [0.0, 3.16, 17.92], [2.23, 3.16, 20.15], [0.0, 1.58, 20.15], [2.23, 0.0, 20.15], [0.01, 6.3, 22.37], [2.24, 4.74, 22.36], [4.47, 3.15, 22.34], [2.26, 3.17, 24.54], [0.03, 1.56, 24.53], [2.26, 0.02, 24.62], [0.04, 0.1, 26.91], [2.32, 4.65, 27.08], [4.49, 3.22, 26.61], [-0.01, 0.09, 39.53], [2.22, 0.09, 38.34], [-0.01, 0.09, 37.16], [2.22, 0.09, 35.98], [-0.01, 0.09, 34.79], [2.22, 0.09, 33.57], [-0.01, 0.09, 32.36], [2.22, 0.09, 31.18], [-0.01, 0.09, 29.94], [2.27, 0.1, 28.88], [1.48, 2.2, 39.53], [3.71, 2.2, 38.34], [1.48, 2.2, 37.16], [3.71, 2.2, 35.98], [1.48, 2.2, 34.79], [3.71, 2.2, 33.56], [1.48, 2.2, 32.34], [3.69, 2.2, 31.15], [1.42, 2.15, 29.91], [3.64, 2.19, 28.81], [2.97, 4.3, 39.53], [0.74, 4.3, 38.34], [2.97, 4.3, 37.16], [0.74, 4.3, 35.98], [2.97, 4.3, 34.79], [0.74, 4.3, 33.57], [2.97, 4.3, 32.34], [0.74, 4.31, 31.17], [2.94, 4.3, 29.86], [0.71, 4.26, 28.86]], "largest_force_eV_per_A": 0.061}, "run_times": ["structure search with the learned potential PET-MAD and D3 (60 atoms): 88 s on 16 vCPUs (AMD EPYC).", "r²SCAN+rVV10 potentials and edges of a bulk crystal in our DFT code (3 atoms): 7 s on 16 vCPUs (Intel Xeon).", "HSE06 band edges of a bulk crystal in our DFT code (3 atoms): 7 s on 16 vCPUs (AMD EPYC).", "r²SCAN+rVV10 relaxation of a slab in our DFT code, 3 runs (30 to 60 atoms): 62 to 1,745 s each on 16 vCPUs (AMD EPYC, Intel Xeon).", "r²SCAN+rVV10 single point of a slab in our DFT code, 3 runs (30 to 60 atoms): 63 to 5,031 s each on 16 vCPUs (Intel Xeon)."]}